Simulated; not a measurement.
{"material": "P-43m Cu₃TaTe₄(110) on P4/mmm K₂PtCl₄(201)", "family": "junctions of semiconductors and insulators", "design": {"substrate": "K2PtCl4", "film": "Cu3TaTe4", "fit": 1}, "method": "One abrupt interface between two stoichiometric slabs in vacuum, at 0 K, with the film strained to the substrate. Indices are on the axes of each space group's standard setting. Each crystal was relaxed beforehand in r²SCAN+rVV10 in VASP. The learned potential PET-MAD ranked its faces and endings, and with D3 chose the arrangement, and but for magnetic metals and some other magnets set the film's thinning and inner displacements and each slab's far face, which DFT holds as they are. r²SCAN+rVV10 in our DFT code (PAW, 480 eV, dipole correction) relaxed up to 6 Å on each side of the interface, and the same atoms of each slab alone, for up to three pairs of endings. The values are those of the pair with the highest work of separation less the cost of its two cuts, which is the potential's less what the bare slabs gain in DFT. That pair's bare film is then compared, by its shape, with a table, made once beforehand, of the substrates that this library's calculations relaxed for the same cut of its face. Here the most like of them lies clearly above the lowest in a cell that tiles this one, of those with no more paired anions. So the film is also started from that lowest slab, strained to fit, and relaxed and run in the same way as the search's. It ends 0.12 J/m² lower, so the work of separation, the film's bare levels and the dipole are that film's. The field that carries the film's band edges to the interface in the joined cell is still fitted with the search's own film. Band edges are those of the unstrained bulk crystals in HSE06, plus any spin–orbit shift, lined up by the atoms' potentials in each slab's middle, and followed to the interface along any field there. The spin–orbit shifts of K₂PtCl₄ and Cu₃TaTe₄ are from r²SCAN in VASP.", "check_against_measurements": {"summary": "The valence offsets were compared with published measurements on 103 pairs, whatever face was measured, and the conduction offsets on 40, many of them derived from measured gaps. They were 0.91 and 0.93 eV off (root mean square). Half of the valence offsets were within 0.38 eV, but 19 missed by over 1 eV, and the worst by 3.9 eV. Sorted afterwards, those with a face that is said to be made neutral by a partly filled plane, or with a warning of a field, did no better than predicting no change, and those with a gap of over 6 eV were about 1.2 eV off. The work and the dipole are unchecked. About a fifth of the library was added after this comparison: most of its magnets, ordered alloys and semimetals, every crystal of over 24 atoms, and those with Pr, Nd or a noble gas.", "properties": {"valence offset": {"bar": "missed, with a mean error in a change of 0.92 eV, against a bar of 0.35 and 1.76 for predicting no change", "least_change_taken_as_resolved": "0.95 eV"}, "conduction offset": {"bar": "missed, with a mean error in a change of 0.70 eV, against a bar of 0.35 and 1.42 for predicting no change", "least_change_taken_as_resolved": "0.95 eV"}}}, "warnings": ["Nothing tests how far the two crystals would react in time, or whether this interface could be grown. Other faces, endings or oxygen contents can give very different values."], "caution": "Some of these results are doubtful; see the notes after them.", "substrate": {"formula": "K2PtCl4", "space_group": "P4/mmm", "lattice_lengths_A": [6.973, 6.973, 4.049], "face": "(201)", "cells_in_the_ending": 1, "outer_planes_before_relaxing": "KCl₂, Pt at 1.3 Å, K₂Cl₄ at 2.6 Å (the cut goes through a plane of K₂Cl₄, and leaves it partly filled, with KCl₂)", "on_the_relaxed_bare_face": "each element's outermost atom lies at a depth of 0.0 Å for Cl, 0.2 Å for K and 1.3 Å for Pt", "hse06_gap_eV": 3.07, "r2scan_rvv10_gap_without_spin_orbit_coupling_eV": 2.06, "spin_orbit_coupling_included": true, "bare_ionisation_energy_eV": 6.07, "bare_electron_affinity_eV": 3.0}, "film": {"formula": "Cu3TaTe4", "space_group": "P-43m", "lattice_lengths_A": [5.907, 5.907, 5.907], "face": "(110)", "cells_in_the_ending": 1, "outer_planes_before_relaxing": "CuTe, CuTaTe₂ at 2.2 Å (the cut goes through a plane of Cu₂Te₂, and leaves it partly filled, with CuTe)", "on_the_relaxed_bare_face": "each element's outermost atom lies at a depth of 0.0 Å for Te, 2.0 Å for Ta and 2.1 Å for Cu", "note": "The lattice lengths are the unstrained crystal's, and the bare levels the strained film's.", "hse06_gap_eV": 1.63, "r2scan_rvv10_gap_without_spin_orbit_coupling_eV": 1.26, "spin_orbit_coupling_included": true, "bare_ionisation_energy_eV": 5.68, "bare_electron_affinity_eV": 4.05}, "fit": "3 cells of Cu₃TaTe₄(110) on 2 of K₂PtCl₄(201), with [1-11] along [10-2], in 149.0 Å² and 242 atoms; the film is strained by +4.4% and −3.6% in the plane and −0.1% along its normal", "values": {"valence_offset_eV": 2.1, "conduction_offset_eV": 0.67, "work_of_separation_J_per_m2": 0.35, "shortest_distance_across_A": 2.21, "interface_dipole_eV": null, "alignment": "staggered (type II), with the lower conduction edge in K₂PtCl₄ and the higher valence edge in Cu₃TaTe₄"}, "standard_errors": {}, "definitions": {"valence_offset_eV": "The film's valence edge less the substrate's.", "conduction_offset_eV": "The film's conduction edge less the substrate's.", "work_of_separation_J_per_m2": "The energy to part the interface into two relaxed slabs, with the film still strained.", "shortest_distance_across_A": "The shortest distance between an atom of the substrate and one of the film.", "interface_dipole_eV": "How far joining raises the film's levels against the substrate's, from where a common vacuum level puts them."}, "search": ["the learned potential PET-MAD, with D3's dispersion, relaxed 32 placings, and has a work of separation of 0.55 J/m² for this one, against its own bare slabs", "K₂PtCl₄ ends, before relaxing and in one cell of its face, in KCl₂, Pt at 1.3 Å, K₂Cl₄ at 2.6 Å (the cut goes through a plane of K₂Cl₄, and leaves it partly filled, with KCl₂)", "Cu₃TaTe₄ ends, before relaxing and in one cell of its face, in CuTe, CuTaTe₂ at 2.2 Å (the cut goes through a plane of Cu₂Te₂, and leaves it partly filled, with CuTe)"], "other_endings": [], "bonding": "shortest distance across 2.21 Å (Cu–Cl, the film's atom first); contacts within 1.17 times their covalent radii and 0.7 Å of both atoms' shortest: Cu–Cl 2.0 per nm² at 2.21–2.31 Å, Cu–Pt 0.7 per nm² at 2.85 Å, Te–K 4.7 per nm² at 3.34–3.87 Å, Cu–K 0.7 per nm² at 3.85 Å, Ta–K 0.7 per nm² at 4.00 Å", "structure": {"cell_A": [[0.0, 10.686, 0.0], [-13.945, 0.0, 0.0], [0.0, 0.0, 57.6]], "symbols": "K Cl Cl Pt Cl Cl K K Cl Cl Pt Cl Cl K K Cl Cl Pt Cl Cl K K Cl Cl Pt Cl Cl K K Cl Cl Pt Cl Cl K K Cl Cl Pt Cl Cl K K Cl Cl Pt Cl Cl K K Cl Cl Pt Cl Cl K K Cl Cl Pt Cl Cl K K Cl Cl Pt Cl Cl K K Cl Cl Pt Cl Cl K K Cl Cl Pt Cl Cl K K Cl Cl Pt Cl Cl K K Cl Cl Pt Cl Cl K Te Cu Cu Ta Te Te Te Cu Cu Te Cu Ta Te Te Te Cu Cu Te Cu Ta Te Te Te Cu Cu Te Cu Ta Te Te Te Cu Cu Te Cu Ta Te Te Te Cu Cu Te Cu Ta Te Te Cu Te Te Cu Cu Ta Te Te Te Cu Cu Te Cu Ta Te Te Te Cu Cu Te Cu Ta Te Te Te Cu Cu Te Cu Ta Te Te Te Cu Cu Te Cu Ta Te Te Te Cu Cu Te Cu Ta Te Te Cu Te Te Cu Cu Ta Te Te Te Cu Cu Te Cu Ta Te Te Te Cu Cu Te Cu Ta Te Te Te Cu Cu Te Cu Ta Te Te Te Cu Cu Te Cu Ta Te Te Te Cu Cu Te Cu Ta Te Te Cu Te", "substrate_atoms": 98, "positions_from_the_learned_potential_A": [[-3.5, 9.15, 6.52], [-5.37, 6.82, 6.53], [-1.62, 6.83, 6.52], [-6.98, 7.91, 7.76], [-1.65, 9.01, 8.98], [-5.33, 9.0, 8.98], [-3.49, 6.17, 9.05], [-6.97, 1.02, 9.32], [-5.32, 3.6, 9.2], [-1.65, 3.6, 9.2], [-6.97, 4.66, 10.43], [-1.64, 5.77, 11.66], [-5.33, 5.77, 11.66], [-3.49, 3.17, 11.78], [-6.97, 8.47, 11.76], [-5.32, 0.51, 11.88], [-1.65, 0.52, 11.87], [-6.97, 1.59, 13.1], [-1.64, 2.65, 14.34], [-5.34, 2.65, 14.34], [-3.49, 0.05, 14.42], [-6.97, 5.4, 14.42], [-5.34, 8.14, 14.5], [-1.64, 8.14, 14.5], [-6.97, 9.2, 15.74], [-1.64, 10.27, 16.98], [-5.34, 10.27, 16.98], [-3.49, 7.67, 17.06], [-6.97, 2.33, 17.06], [-5.34, 5.07, 17.14], [-1.64, 5.07, 17.14], [-6.97, 6.14, 18.38], [-1.65, 7.18, 19.64], [-5.33, 7.18, 19.67], [-3.48, 4.56, 19.74], [-6.98, 9.85, 19.51], [-5.33, 1.96, 19.77], [-1.61, 1.99, 19.87], [-7.0, 3.0, 21.01], [-1.65, 4.04, 22.46], [-5.38, 3.91, 22.41], [-3.45, 1.16, 22.29], [-6.89, 6.62, 22.34], [-4.66, 8.47, 24.12], [-1.39, 9.42, 22.28], [-6.81, 9.4, 24.34], [-1.49, 0.81, 24.66], [-7.11, 8.41, 26.4], [-7.45, 2.29, 24.4], [-10.47, 9.15, 6.52], [-12.34, 6.82, 6.53], [-8.59, 6.83, 6.52], [-0.01, 7.91, 7.76], [-8.63, 9.01, 8.98], [-12.3, 9.0, 8.98], [-10.46, 6.17, 9.05], [-13.94, 1.02, 9.32], [-12.29, 3.6, 9.2], [-8.63, 3.6, 9.2], [-13.95, 4.66, 10.43], [-8.62, 5.77, 11.66], [-12.3, 5.77, 11.66], [-10.46, 3.17, 11.78], [-13.94, 8.47, 11.76], [-12.29, 0.51, 11.88], [-8.63, 0.52, 11.87], [0.0, 1.59, 13.1], [-8.61, 2.65, 14.34], [-12.31, 2.65, 14.34], [-10.46, 0.05, 14.42], [0.0, 5.4, 14.42], [-12.31, 8.14, 14.5], [-8.61, 8.14, 14.5], [0.0, 9.2, 15.74], [-8.61, 10.27, 16.98], [-12.31, 10.27, 16.98], [-10.46, 7.67, 17.06], [0.0, 2.33, 17.06], [-12.31, 5.07, 17.14], [-8.61, 5.07, 17.14], [0.0, 6.14, 18.38], [-8.61, 7.18, 19.69], [-12.28, 7.17, 19.62], [-10.49, 4.57, 19.67], [-13.86, 9.89, 19.64], [-12.32, 2.0, 19.87], [-8.62, 1.95, 19.72], [-13.94, 3.0, 21.19], [-8.69, 4.04, 22.23], [-12.28, 4.0, 22.51], [-10.51, 1.25, 22.27], [-13.87, 6.71, 22.23], [-12.03, 9.29, 22.43], [-6.46, 10.61, 22.43], [-13.71, 10.4, 23.6], [-8.92, 10.29, 24.5], [-12.12, 0.74, 25.02], [-0.01, 3.35, 25.06], [-11.8, 1.53, 51.08], [-9.53, 2.31, 50.52], [-8.28, 9.46, 48.88], [-10.62, 0.51, 48.89], [-8.05, 1.39, 48.77], [-6.07, 5.03, 49.0], [-9.49, 4.96, 46.87], [-7.07, 5.87, 46.78], [-9.45, 2.35, 46.8], [-11.85, 1.37, 46.7], [-5.9, 2.36, 44.7], [-8.27, 4.06, 44.7], [-5.79, 4.98, 44.7], [-8.29, 1.41, 44.7], [-11.83, 1.4, 42.7], [-9.42, 2.34, 42.58], [-7.1, 5.91, 42.65], [-9.5, 4.96, 42.53], [-8.22, 9.48, 40.53], [-10.6, 0.5, 40.53], [-8.11, 1.42, 40.53], [-5.96, 4.97, 40.53], [-9.5, 4.96, 38.52], [-7.1, 5.9, 38.4], [-9.42, 2.34, 38.48], [-11.83, 1.4, 38.36], [-5.9, 2.36, 36.35], [-8.27, 4.06, 36.35], [-5.79, 4.98, 36.35], [-8.29, 1.41, 36.35], [-11.83, 1.4, 34.35], [-9.42, 2.34, 34.23], [-7.1, 5.91, 34.3], [-9.5, 4.96, 34.18], [-8.22, 9.48, 32.18], [-10.6, 0.5, 32.18], [-8.11, 1.42, 32.18], [-5.96, 4.97, 32.18], [-9.51, 4.96, 30.16], [-7.11, 5.91, 30.05], [-9.4, 2.33, 30.1], [-11.81, 1.38, 30.01], [-5.93, 2.36, 28.01], [-8.3, 4.07, 27.98], [-5.78, 4.99, 28.02], [-8.34, 1.44, 27.91], [-7.46, 6.25, 26.58], [-9.49, 5.02, 25.79], [-2.5, 5.09, 51.08], [-0.24, 5.87, 50.52], [-12.92, 2.34, 48.88], [-1.33, 4.08, 48.89], [-12.69, 4.95, 48.77], [-10.71, 8.59, 49.0], [-0.2, 8.52, 46.87], [-11.72, 9.43, 46.78], [-0.16, 5.91, 46.8], [-2.56, 4.94, 46.7], [-10.55, 5.92, 44.7], [-12.92, 7.63, 44.7], [-10.44, 8.54, 44.7], [-12.94, 4.97, 44.7], [-2.53, 4.96, 42.7], [-0.12, 5.9, 42.58], [-11.75, 9.47, 42.65], [-0.2, 8.52, 42.53], [-12.87, 2.36, 40.53], [-1.3, 4.06, 40.53], [-12.76, 4.98, 40.53], [-10.61, 8.53, 40.53], [-0.2, 8.52, 38.52], [-11.75, 9.46, 38.4], [-0.12, 5.91, 38.48], [-2.53, 4.96, 38.36], [-10.55, 5.92, 36.35], [-12.92, 7.63, 36.35], [-10.44, 8.54, 36.35], [-12.94, 4.97, 36.35], [-2.53, 4.96, 34.35], [-0.12, 5.9, 34.23], [-11.75, 9.47, 34.3], [-0.2, 8.52, 34.18], [-12.87, 2.36, 32.18], [-1.3, 4.06, 32.18], [-12.76, 4.98, 32.18], [-10.61, 8.53, 32.18], [-0.21, 8.46, 30.2], [-11.75, 9.45, 30.02], [-0.12, 5.86, 30.14], [-2.53, 4.95, 30.01], [-10.51, 6.0, 27.97], [-13.0, 7.53, 28.0], [-10.57, 8.65, 27.83], [-12.88, 4.91, 28.06], [-12.36, 9.48, 26.17], [-0.53, 8.11, 25.9], [-7.15, 8.65, 51.08], [-4.88, 9.43, 50.52], [-3.63, 5.9, 48.88], [-5.97, 7.64, 48.89], [-3.4, 8.51, 48.77], [-1.42, 1.47, 49.0], [-4.84, 1.39, 46.87], [-2.42, 2.3, 46.78], [-4.8, 9.47, 46.8], [-7.2, 8.5, 46.7], [-1.25, 9.48, 44.7], [-3.62, 0.5, 44.7], [-1.14, 1.42, 44.7], [-3.64, 8.53, 44.7], [-7.18, 8.52, 42.7], [-4.77, 9.46, 42.58], [-2.45, 2.34, 42.65], [-4.85, 1.4, 42.53], [-3.58, 5.92, 40.53], [-5.95, 7.63, 40.53], [-3.47, 8.54, 40.53], [-1.31, 1.41, 40.53], [-4.85, 1.4, 38.52], [-2.45, 2.34, 38.4], [-4.77, 9.47, 38.48], [-7.18, 8.52, 38.36], [-1.25, 9.48, 36.35], [-3.62, 0.5, 36.35], [-1.14, 1.42, 36.35], [-3.64, 8.53, 36.35], [-7.18, 8.52, 34.35], [-4.77, 9.46, 34.23], [-2.45, 2.34, 34.3], [-4.85, 1.4, 34.18], [-3.58, 5.92, 32.18], [-5.95, 7.63, 32.18], [-3.47, 8.54, 32.18], [-1.31, 1.41, 32.18], [-4.88, 1.43, 30.21], [-2.45, 2.35, 30.1], [-4.8, 9.5, 30.14], [-7.19, 8.52, 30.02], [-1.28, 9.43, 28.03], [-3.56, 0.58, 28.08], [-1.05, 1.33, 28.17], [-3.73, 8.62, 27.95], [-4.54, 9.91, 25.87], [-4.51, 1.75, 25.92]], "relaxed_positions_A": [[-3.5, 9.15, 6.52], [-5.37, 6.82, 6.53], [-1.62, 6.83, 6.52], [-6.98, 7.91, 7.76], [-1.65, 9.01, 8.98], [-5.33, 9.0, 8.98], [-3.49, 6.17, 9.05], [-6.97, 1.02, 9.32], [-5.32, 3.6, 9.2], [-1.65, 3.6, 9.2], [-6.97, 4.66, 10.43], [-1.64, 5.77, 11.66], [-5.33, 5.77, 11.66], [-3.49, 3.17, 11.78], [-6.97, 8.47, 11.76], [-5.32, 0.51, 11.88], [-1.65, 0.52, 11.87], [-6.97, 1.59, 13.1], [-1.64, 2.65, 14.34], [-5.34, 2.65, 14.34], [-3.49, 0.05, 14.42], [-6.97, 5.4, 14.42], [-5.34, 8.14, 14.5], [-1.64, 8.14, 14.5], [-6.97, 9.2, 15.74], [-1.64, 10.27, 16.98], [-5.34, 10.27, 16.98], [-3.49, 7.67, 17.06], [-6.97, 2.33, 17.06], [-5.34, 5.07, 17.14], [-1.64, 5.07, 17.14], [-6.97, 6.14, 18.38], [-1.64, 7.18, 19.62], [-5.34, 7.17, 19.67], [-3.46, 4.58, 19.79], [-6.98, 9.87, 19.55], [-5.33, 2.0, 19.72], [-1.62, 2.03, 19.85], [-7.0, 3.02, 20.96], [-1.63, 4.08, 22.42], [-5.39, 3.96, 22.34], [-3.51, 1.21, 22.34], [-6.94, 6.66, 22.46], [-4.67, 8.52, 24.07], [-1.44, 9.51, 22.16], [-6.81, 9.45, 24.3], [-1.46, 0.89, 24.54], [-7.12, 8.38, 26.31], [-7.49, 2.32, 24.49], [-10.47, 9.15, 6.52], [-12.34, 6.82, 6.53], [-8.59, 6.83, 6.52], [-0.01, 7.91, 7.76], [-8.63, 9.01, 8.98], [-12.3, 9.0, 8.98], [-10.46, 6.17, 9.05], [-13.94, 1.02, 9.32], [-12.29, 3.6, 9.2], [-8.63, 3.6, 9.2], [-13.95, 4.66, 10.43], [-8.62, 5.77, 11.66], [-12.3, 5.77, 11.66], [-10.46, 3.17, 11.78], [-13.94, 8.47, 11.76], [-12.29, 0.51, 11.88], [-8.63, 0.52, 11.87], [0.0, 1.59, 13.1], [-8.61, 2.65, 14.34], [-12.31, 2.65, 14.34], [-10.46, 0.05, 14.42], [0.0, 5.4, 14.42], [-12.31, 8.14, 14.5], [-8.61, 8.14, 14.5], [0.0, 9.2, 15.74], [-8.61, 10.27, 16.98], [-12.31, 10.27, 16.98], [-10.46, 7.67, 17.06], [0.0, 2.33, 17.06], [-12.31, 5.07, 17.14], [-8.61, 5.07, 17.14], [0.0, 6.14, 18.38], [-8.6, 7.17, 19.67], [-12.3, 7.17, 19.62], [-10.51, 4.57, 19.72], [-13.83, 9.93, 19.66], [-12.33, 2.03, 19.83], [-8.63, 1.97, 19.69], [-13.94, 3.05, 21.15], [-8.67, 4.02, 22.21], [-12.3, 4.03, 22.45], [-10.52, 1.28, 22.29], [-13.89, 6.81, 22.34], [-12.05, 9.35, 22.27], [-6.48, 10.7, 22.4], [-13.72, 10.48, 23.44], [-8.95, 10.27, 24.44], [-12.14, 0.66, 24.94], [0.02, 3.36, 25.14], [-11.81, 1.53, 51.12], [-9.55, 2.31, 50.56], [-8.29, 9.46, 48.92], [-10.63, 0.51, 48.93], [-8.06, 1.39, 48.81], [-6.08, 5.03, 49.04], [-9.5, 4.95, 46.91], [-7.09, 5.87, 46.81], [-9.47, 2.35, 46.84], [-11.86, 1.37, 46.74], [-5.91, 2.36, 44.74], [-8.28, 4.06, 44.74], [-5.8, 4.98, 44.74], [-8.3, 1.41, 44.74], [-11.84, 1.4, 42.73], [-9.43, 2.34, 42.61], [-7.11, 5.9, 42.69], [-9.51, 4.96, 42.57], [-8.24, 9.48, 40.57], [-10.61, 0.5, 40.56], [-8.13, 1.41, 40.56], [-5.98, 4.97, 40.57], [-9.51, 4.96, 38.56], [-7.11, 5.9, 38.44], [-9.43, 2.34, 38.52], [-11.84, 1.39, 38.39], [-5.91, 2.36, 36.39], [-8.28, 4.06, 36.39], [-5.8, 4.98, 36.39], [-8.3, 1.41, 36.39], [-11.84, 1.4, 34.38], [-9.43, 2.34, 34.26], [-7.11, 5.9, 34.34], [-9.51, 4.96, 34.22], [-8.24, 9.48, 32.22], [-10.61, 0.5, 32.21], [-8.13, 1.41, 32.21], [-5.98, 4.97, 32.22], [-9.5, 4.96, 30.18], [-7.11, 5.9, 30.09], [-9.4, 2.32, 30.12], [-11.82, 1.39, 30.04], [-5.94, 2.35, 28.02], [-8.3, 4.08, 27.99], [-5.78, 4.99, 28.05], [-8.35, 1.45, 27.93], [-7.43, 6.2, 26.56], [-9.53, 5.04, 25.82], [-2.52, 5.09, 51.12], [-0.25, 5.87, 50.56], [-12.94, 2.33, 48.92], [-1.34, 4.07, 48.93], [-12.71, 4.95, 48.81], [-10.73, 8.59, 49.04], [-0.21, 8.52, 46.91], [-11.73, 9.43, 46.81], [-0.17, 5.91, 46.84], [-2.57, 4.93, 46.74], [-10.56, 5.92, 44.74], [-12.93, 7.62, 44.74], [-10.45, 8.54, 44.74], [-12.95, 4.97, 44.74], [-2.54, 4.96, 42.73], [-0.14, 5.9, 42.61], [-11.76, 9.47, 42.69], [-0.22, 8.52, 42.57], [-12.88, 2.36, 40.57], [-1.31, 4.06, 40.56], [-12.77, 4.98, 40.56], [-10.62, 8.53, 40.57], [-0.22, 8.52, 38.56], [-11.76, 9.46, 38.44], [-0.14, 5.9, 38.52], [-2.54, 4.96, 38.39], [-10.56, 5.92, 36.39], [-12.93, 7.62, 36.39], [-10.45, 8.54, 36.39], [-12.95, 4.97, 36.39], [-2.54, 4.96, 34.38], [-0.14, 5.9, 34.26], [-11.76, 9.47, 34.34], [-0.22, 8.52, 34.22], [-12.88, 2.36, 32.22], [-1.31, 4.06, 32.21], [-12.77, 4.98, 32.21], [-10.62, 8.53, 32.22], [-0.22, 8.46, 30.23], [-11.77, 9.45, 30.07], [-0.12, 5.86, 30.17], [-2.53, 4.95, 30.04], [-10.55, 5.98, 28.02], [-12.98, 7.54, 28.04], [-10.54, 8.63, 27.93], [-12.9, 4.91, 28.09], [-12.24, 9.46, 26.22], [-0.45, 8.18, 25.92], [-7.16, 8.65, 51.12], [-4.9, 9.43, 50.56], [-3.64, 5.9, 48.92], [-5.99, 7.64, 48.93], [-3.41, 8.51, 48.81], [-1.43, 1.46, 49.04], [-4.86, 1.39, 46.91], [-2.44, 2.3, 46.81], [-4.82, 9.47, 46.84], [-7.22, 8.5, 46.74], [-1.26, 9.48, 44.74], [-3.64, 0.5, 44.74], [-1.15, 1.41, 44.74], [-3.65, 8.53, 44.74], [-7.19, 8.52, 42.73], [-4.79, 9.46, 42.61], [-2.46, 2.34, 42.69], [-4.86, 1.39, 42.57], [-3.59, 5.92, 40.57], [-5.96, 7.62, 40.56], [-3.48, 8.54, 40.56], [-1.33, 1.41, 40.57], [-4.86, 1.4, 38.56], [-2.46, 2.34, 38.44], [-4.79, 9.47, 38.52], [-7.19, 8.52, 38.39], [-1.26, 9.48, 36.39], [-3.64, 0.5, 36.39], [-1.15, 1.41, 36.39], [-3.65, 8.53, 36.39], [-7.19, 8.52, 34.38], [-4.79, 9.46, 34.26], [-2.46, 2.34, 34.34], [-4.86, 1.39, 34.22], [-3.59, 5.92, 32.22], [-5.96, 7.62, 32.21], [-3.48, 8.54, 32.21], [-1.33, 1.41, 32.22], [-4.88, 1.44, 30.22], [-2.45, 2.34, 30.12], [-4.81, 9.5, 30.16], [-7.2, 8.53, 30.05], [-1.29, 9.42, 28.07], [-3.57, 0.56, 28.1], [-1.07, 1.33, 28.16], [-3.72, 8.59, 28.0], [-4.52, 9.86, 25.95], [-4.54, 1.7, 25.92]], "largest_force_eV_per_A": 0.016}, "notes_on_the_results": {"warnings": ["K₂PtCl₄'s bare levels, and so the dipole, are those of its partly filled plane, and may be far from a real surface's. So may the line-up, where the crystals hardly bond.", "Cu₃TaTe₄'s bare levels, and so the dipole, are those of its partly filled plane, and may be far from a real surface's. So may the line-up, where the crystals hardly bond.", "The joined cell has rearranged, moving an atom of Cl in K₂PtCl₄ by 4.1 Å and an atom of Cu in Cu₃TaTe₄ by 3.8 Å, and another search could end elsewhere.", "Alone, the slab of Cu₃TaTe₄ has rearranged, moving an atom of Cu by 3.0 Å. Its bare levels are that slab's, and the work is measured against it.", "The joined cell is the search's own, and wasn't started again from the lower bare film, so it may not be the lowest. A lower one would have a higher work, and could have another line-up and dipole.", "The comparison with measurements had each search's own bare slabs and joined cell, so it doesn't test a work that is found this way."], "why_null": "Values of interface_dipole_eV that aren't known to be sound are left out."}, "run_times": ["structure search with the learned potential PET-MAD and D3 (242 atoms): 437 s on 16 vCPUs (AMD EPYC).", "r²SCAN+rVV10 potentials and edges of a bulk crystal in our DFT code, 2 runs (7 to 8 atoms): 5 to 8 s each on 16 vCPUs (AMD EPYC).", "HSE06 band edges of a bulk crystal in our DFT code, 2 runs (7 to 8 atoms): 10 to 18 s each on 16 vCPUs (AMD EPYC, Intel Xeon).", "r²SCAN+rVV10 relaxation of a slab in our DFT code, 3 runs (98 to 242 atoms): 120 to 1,721 s each on 16 vCPUs (AMD EPYC, Intel Xeon).", "r²SCAN+rVV10 single point of a slab in our DFT code, 3 runs (98 to 242 atoms): 90 to 790 s each on 16 vCPUs (Intel Xeon).", "r²SCAN+rVV10 relaxation of the film that starts from the table's slab in our DFT code (144 atoms): 599 s on 16 vCPUs (Intel Xeon).", "r²SCAN+rVV10 single point of the film that starts from the table's slab in our DFT code (144 atoms): 596 s on 16 vCPUs (Intel Xeon).", "HSE06 band edges of K₂PtCl₄, at listed points and over the zone, in our DFT code (7 atoms): 9 s on 16 vCPUs (Intel Xeon).", "HSE06 band edges of Cu₃TaTe₄, at listed points and over the zone, in our DFT code (8 atoms): 28 s on 16 vCPUs (AMD EPYC)."]}